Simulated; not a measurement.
{"material": "I4/m Ga₂Te₅(100) on P-6m2 InSe(0001)", "family": "junctions of semiconductors and insulators", "design": {"substrate": "InSe P-6m2", "film": "Ga2Te5", "fit": 1}, "method": "One abrupt interface between two stoichiometric slabs in vacuum, at 0 K, with the film strained to the substrate. Indices are on the axes of each space group's standard setting. Each crystal was relaxed beforehand in r²SCAN+rVV10 in VASP. The learned potential PET-MAD ranked its faces and endings, and with D3 chose the arrangement, and but for magnetic metals and some other magnets set the film's thinning and inner displacements and each slab's far face, which DFT holds as they are. r²SCAN+rVV10 in our DFT code (PAW, 480 eV, dipole correction) relaxed up to 6 Å on each side of the interface, and the same atoms of each slab alone, for up to three pairs of endings. The values are those of the pair with the highest work of separation less the cost of its two cuts, which is the potential's less what the bare slabs gain in DFT. Band edges are those of the unstrained bulk crystals in HSE06, plus any spin–orbit shift from r²SCAN in VASP, lined up by the atoms' potentials in each slab's middle, and followed to the interface along any field there.", "check_against_measurements": {"summary": "The valence offsets were compared with published measurements on 103 pairs, whatever face was measured, and the conduction offsets on 40, many of them derived from measured gaps. They were 0.91 and 0.93 eV off (root mean square). Half of the valence offsets were within 0.38 eV, but 19 missed by over 1 eV, and the worst by 3.9 eV. Sorted afterwards, those with a face that is said to be made neutral by a partly filled plane, or with a warning of a field, did no better than predicting no change, and those with a gap of over 6 eV were about 1.2 eV off. The work and the dipole are unchecked. About a fifth of the library was added after this comparison: most of its magnets, ordered alloys and semimetals, every crystal of over 24 atoms, and those with Pr, Nd or a noble gas.", "properties": {"valence offset": {"bar": "missed, with a mean error in a change of 0.92 eV, against a bar of 0.35 and 1.76 for predicting no change", "least_change_taken_as_resolved": "0.95 eV"}, "conduction offset": {"bar": "missed, with a mean error in a change of 0.70 eV, against a bar of 0.35 and 1.42 for predicting no change", "least_change_taken_as_resolved": "0.95 eV"}}}, "warnings": ["Nothing tests how far the two crystals would react in time, or whether this interface could be grown. Other faces, endings or oxygen contents can give very different values."], "substrate": {"formula": "InSe", "space_group": "P-6m2", "lattice_lengths_A": [4.026, 4.026, 16.891], "face": "(0001)", "cells_in_the_ending": 1, "outer_planes_before_relaxing": "Se, In at 1.3 Å", "on_the_relaxed_bare_face": "each element's outermost atom lies at a depth of 0.0 Å for Se and 1.3 Å for In", "hse06_gap_eV": 1.1, "r2scan_rvv10_gap_without_spin_orbit_coupling_eV": 0.79, "spin_orbit_coupling_included": true, "bare_ionisation_energy_eV": 5.66, "bare_electron_affinity_eV": 4.56}, "film": {"formula": "Ga2Te5", "space_group": "I4/m", "lattice_lengths_A": [8.016, 8.016, 6.861], "face": "(100)", "cells_in_the_ending": 1, "outer_planes_before_relaxing": "Te₂, Ga₂Te at 1.5 Å, Te₂ at 2.9 Å", "on_the_relaxed_bare_face": "each element's outermost atom lies at a depth of 0.0 Å for Te and 1.4 Å for Ga", "note": "The lattice lengths are the unstrained crystal's, and the bare levels the strained film's.", "hse06_gap_eV": 1.5, "r2scan_rvv10_gap_without_spin_orbit_coupling_eV": 1.18, "spin_orbit_coupling_included": true, "bare_ionisation_energy_eV": 5.9, "bare_electron_affinity_eV": 4.4}, "fit": "1 cell of Ga₂Te₅(100) on 4 of InSe(0001), with [001] along [1-100], in 56.1 Å² and 106 atoms; the film is strained by +1.6% and +0.4% in the plane and −0.5% along its normal", "values": {"valence_offset_eV": -0.3, "conduction_offset_eV": 0.09, "work_of_separation_J_per_m2": 0.18, "shortest_distance_across_A": 3.66, "interface_dipole_eV": -0.07, "alignment": "between types I and II, as the two conduction edges are nearly level"}, "standard_errors": {}, "definitions": {"valence_offset_eV": "The film's valence edge less the substrate's.", "conduction_offset_eV": "The film's conduction edge less the substrate's.", "work_of_separation_J_per_m2": "The energy to part the interface into two relaxed slabs, with the film still strained.", "shortest_distance_across_A": "The shortest distance between an atom of the substrate and one of the film.", "interface_dipole_eV": "How far joining raises the film's levels against the substrate's, from where a common vacuum level puts them."}, "search": ["the learned potential PET-MAD, with D3's dispersion, relaxed 32 placings, and has a work of separation of 0.20 J/m² for this one", "InSe ends, before relaxing and in one cell of its face, in Se, In at 1.3 Å", "Ga₂Te₅ ends, before relaxing and in one cell of its face, in Te₂, Ga₂Te at 1.5 Å, Te₂ at 2.9 Å"], "other_endings": [], "bonding": "shortest distance across 3.66 Å (Te–Se, the film's atom first); contacts within 1.17 times their covalent radii and 0.7 Å of both atoms' shortest: none", "structure": {"cell_A": [[0.0, 6.973, 0.0], [-8.052, 0.0, 0.0], [0.0, 0.0, 71.68]], "symbols": "Se In In Se Se In In Se Se In In Se Se In In Se Se In In Se Se In In Se Se In In Se Se In In Se Se In In Se Se In In Se Se In In Se Se In In Se Se In In Se Se In In Se Se In In Se Se In In Se Te Te Ga Ga Te Te Te Te Te Ga Ga Te Te Te Te Te Ga Ga Te Te Te Te Te Ga Ga Te Te Te Te Te Ga Ga Te Te Te Te Te Ga Ga Te Te Te", "substrate_atoms": 64, "positions_from_the_learned_potential_A": [[-4.02, 0.01, 7.64], [-4.02, 2.33, 8.91], [-4.03, 2.32, 11.7], [-4.03, 0.0, 12.97], [-2.01, 1.16, 16.09], [-4.03, 0.0, 17.36], [-4.03, 0.0, 20.14], [-2.01, 1.16, 21.41], [-4.03, 0.0, 24.53], [-4.03, 2.32, 25.8], [-4.03, 2.32, 28.59], [-4.03, 0.0, 29.86], [-2.01, 1.16, 32.98], [-4.03, 0.0, 34.25], [-4.03, 6.97, 37.04], [-2.0, 1.13, 38.3], [-6.03, 3.49, 7.64], [-6.03, 5.82, 8.91], [-6.04, 5.81, 11.7], [-6.04, 3.49, 12.97], [-4.03, 4.65, 16.09], [-6.04, 3.49, 17.36], [-6.04, 3.49, 20.14], [-4.03, 4.65, 21.41], [-6.04, 3.49, 24.53], [-6.04, 5.81, 25.8], [-6.04, 5.81, 28.59], [-6.04, 3.49, 29.86], [-4.03, 4.65, 32.98], [-6.04, 3.49, 34.25], [-6.05, 3.49, 37.05], [-4.03, 4.66, 38.32], [-8.05, 0.01, 7.64], [-8.05, 2.33, 8.91], [0.0, 2.32, 11.7], [0.0, 0.0, 12.97], [-6.04, 1.16, 16.09], [0.0, 0.0, 17.36], [0.0, 0.0, 20.14], [-6.04, 1.16, 21.41], [0.0, 0.0, 24.53], [0.0, 2.32, 25.8], [0.0, 2.32, 28.59], [0.0, 0.0, 29.86], [-6.04, 1.16, 32.98], [-8.05, 6.97, 34.25], [-8.04, 6.95, 37.04], [-6.04, 1.17, 38.31], [-2.01, 3.49, 7.64], [-2.01, 5.82, 8.91], [-2.01, 5.81, 11.7], [-2.01, 3.49, 12.97], [0.0, 4.65, 16.09], [-2.01, 3.49, 17.36], [-2.01, 3.49, 20.14], [0.0, 4.65, 21.41], [-2.01, 3.49, 24.53], [-2.01, 5.81, 25.8], [-2.01, 5.81, 28.59], [-2.01, 3.49, 29.86], [0.0, 4.65, 32.98], [-2.01, 3.49, 34.25], [-2.03, 3.47, 37.05], [-0.02, 4.63, 38.32], [-7.77, 2.5, 63.94], [-2.51, 5.98, 64.04], [-1.18, 0.7, 62.63], [-1.18, 4.29, 62.63], [-5.22, 2.5, 62.36], [-7.67, 5.98, 61.26], [-2.41, 2.5, 61.06], [-3.7, 5.99, 60.08], [-6.58, 2.5, 59.94], [-5.02, 4.23, 58.62], [-5.04, 0.75, 58.6], [-1.0, 5.98, 58.6], [-3.55, 2.49, 57.26], [-6.38, 5.96, 57.14], [-7.7, 2.51, 56.09], [-2.49, 5.98, 55.97], [-0.99, 0.75, 54.63], [-1.02, 4.24, 54.61], [-5.02, 2.49, 54.61], [-7.57, 5.98, 53.27], [-2.36, 2.47, 53.15], [-3.67, 6.0, 52.1], [-6.52, 2.5, 51.98], [-5.02, 4.23, 50.64], [-5.04, 0.75, 50.62], [-1.0, 5.98, 50.62], [-3.55, 2.49, 49.29], [-6.38, 5.96, 49.16], [-7.7, 2.51, 48.11], [-2.49, 5.98, 47.99], [-0.99, 0.75, 46.65], [-1.02, 4.24, 46.64], [-5.02, 2.49, 46.63], [-7.53, 5.97, 45.28], [-2.33, 2.48, 45.17], [-3.61, 5.98, 44.22], [-6.43, 2.48, 43.99], [-4.87, 4.19, 42.66], [-4.84, 0.79, 42.64], [-0.86, 5.99, 42.87], [-3.48, 2.51, 41.28], [-6.29, 5.99, 41.32]], "relaxed_positions_A": [[-4.02, 0.01, 7.64], [-4.02, 2.33, 8.91], [-4.03, 2.32, 11.7], [-4.03, 0.0, 12.97], [-2.01, 1.16, 16.09], [-4.03, 0.0, 17.36], [-4.03, 0.0, 20.14], [-2.01, 1.16, 21.41], [-4.03, 0.0, 24.53], [-4.03, 2.32, 25.8], [-4.03, 2.32, 28.59], [-4.03, 0.0, 29.86], [-2.01, 1.16, 32.98], [-4.03, 0.0, 34.24], [-4.02, 6.98, 37.02], [-1.99, 1.13, 38.28], [-6.03, 3.49, 7.64], [-6.03, 5.82, 8.91], [-6.04, 5.81, 11.7], [-6.04, 3.49, 12.97], [-4.03, 4.65, 16.09], [-6.04, 3.49, 17.36], [-6.04, 3.49, 20.14], [-4.03, 4.65, 21.41], [-6.04, 3.49, 24.53], [-6.04, 5.81, 25.8], [-6.04, 5.81, 28.59], [-6.04, 3.49, 29.86], [-4.03, 4.65, 32.98], [-6.04, 3.49, 34.24], [-6.04, 3.49, 37.03], [-4.03, 4.66, 38.29], [-8.05, 0.01, 7.64], [-8.05, 2.33, 8.91], [0.0, 2.32, 11.7], [0.0, 0.0, 12.97], [-6.04, 1.16, 16.09], [0.0, 0.0, 17.36], [0.0, 0.0, 20.14], [-6.04, 1.16, 21.41], [0.0, 0.0, 24.53], [0.0, 2.32, 25.8], [0.0, 2.32, 28.59], [0.0, 0.0, 29.86], [-6.04, 1.16, 32.98], [-8.05, 6.97, 34.24], [-8.03, 6.95, 37.01], [-6.04, 1.17, 38.29], [-2.01, 3.49, 7.64], [-2.01, 5.82, 8.91], [-2.01, 5.81, 11.7], [-2.01, 3.49, 12.97], [0.0, 4.65, 16.09], [-2.01, 3.49, 17.36], [-2.01, 3.49, 20.14], [0.0, 4.65, 21.41], [-2.01, 3.49, 24.53], [-2.01, 5.81, 25.8], [-2.01, 5.81, 28.59], [-2.01, 3.49, 29.86], [0.0, 4.65, 32.98], [-2.02, 3.49, 34.24], [-2.03, 3.47, 37.03], [-0.02, 4.63, 38.29], [-7.77, 2.5, 63.98], [-2.51, 5.99, 64.08], [-1.18, 0.71, 62.67], [-1.18, 4.29, 62.67], [-5.22, 2.5, 62.4], [-7.67, 5.98, 61.29], [-2.41, 2.5, 61.1], [-3.7, 5.99, 60.12], [-6.58, 2.5, 59.98], [-5.02, 4.23, 58.66], [-5.04, 0.75, 58.64], [-1.0, 5.98, 58.64], [-3.55, 2.49, 57.3], [-6.38, 5.96, 57.18], [-7.7, 2.51, 56.13], [-2.49, 5.99, 56.0], [-0.99, 0.75, 54.67], [-1.02, 4.24, 54.65], [-5.02, 2.49, 54.65], [-7.57, 5.98, 53.31], [-2.36, 2.48, 53.19], [-3.67, 6.0, 52.14], [-6.52, 2.5, 52.02], [-5.02, 4.23, 50.68], [-5.04, 0.75, 50.66], [-1.0, 5.98, 50.66], [-3.55, 2.49, 49.32], [-6.38, 5.96, 49.2], [-7.7, 2.51, 48.15], [-2.49, 5.99, 48.03], [-0.99, 0.75, 46.69], [-1.02, 4.24, 46.68], [-5.02, 2.49, 46.67], [-7.53, 5.98, 45.31], [-2.34, 2.48, 45.2], [-3.62, 5.98, 44.25], [-6.44, 2.49, 44.03], [-4.87, 4.19, 42.69], [-4.85, 0.8, 42.68], [-0.83, 5.98, 42.9], [-3.47, 2.5, 41.33], [-6.31, 5.99, 41.35]], "largest_force_eV_per_A": 0.021}, "run_times": ["structure search with the learned potential PET-MAD and D3 (106 atoms): 198 s on 16 vCPUs (AMD EPYC).", "r²SCAN+rVV10 potentials and edges of a bulk crystal in our DFT code, 2 runs (7 to 8 atoms): 7 s each on 16 vCPUs (AMD EPYC, Intel Xeon).", "HSE06 band edges of a bulk crystal in our DFT code, 2 runs (7 to 8 atoms): 8 to 10 s each on 16 vCPUs (AMD EPYC).", "r²SCAN+rVV10 relaxation of a slab in our DFT code, 3 runs (42 to 106 atoms): 43 to 182 s each on 16 vCPUs (AMD EPYC).", "r²SCAN+rVV10 single point of a slab in our DFT code, 3 runs (42 to 106 atoms): 51 to 266 s each on 16 vCPUs (AMD EPYC, Intel Xeon)."]}